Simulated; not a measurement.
{"formula": "K4Ag3O6", "space_group": "C2/m", "property": "band gap", "method": {"name": "HSE06, without phonons or spin–orbit coupling", "program": "dft", "known_error": "We have no test on such magnets, and in our tests on 44 magnetic insulators of 3d metals HSE06 missed the measured gap by 0.7 eV on average."}, "notes": ["Whether the gap is direct is judged in the zone of the magnetic cell, which is twice as large as the crystal's primitive cell and folds its bands.", "The remaining notes are on the crystal's structure and ground state.", "r²SCAN can choose the wrong magnetic order, or give one to a crystal that really has none."], "values": {"band_gap_eV": 1.04, "gap_type": "direct", "least_direct_gap_eV": 1.04, "sizes_of_the_largest_moments_within_atomic_spheres_μB": {"Ag": 0.22, "O": 0.16}}, "structure": {"cell": {"a": 8.936, "b": 6.246, "c": 8.666, "beta": 93.32}, "sites": [["K", "4i", 0.3242, 0, 0.6261], ["K", "4i", 0.3554, 0, 0.0995], ["Ag", "2a", 0, 0, 0], ["Ag", "4i", 0.0467, 0, 0.3261], ["O", "4h", 0, 0.2087, 0.5], ["O", "8j", 0.0876, 0.2176, 0.1501]], "relaxed_in": "r²SCAN", "starting_structure": "a guess, made by putting other elements into another crystal's structure, and relaxing or resizing it with learned potentials"}, "ground_state": {"method": "r²SCAN", "program": "dft", "energy_above_hull_meV_per_atom": 7, "band_gap_eV": 0.42, "magnetic_order": "antiferromagnetic"}, "run_times": {"this_property": ["HSE06 single point with band energies (26 atoms, 16 k-points, bands at 5 k-points, spin-polarised): 71 s on 16 vCPUs (Intel Xeon)."]}}